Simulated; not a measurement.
{"formula": "CmHAt2", "space_group": "P6_3/mmc", "property": "magnetic ground state among collinear orders", "method": {"name": "r²SCAN+rVV10", "program": "dft", "known_error": "On compounds of Ce, Yb and the actinides in our tests, it told rightly whether a magnet has a net moment or is an antiferromagnet in 29 of 41, and gave moments to 30 of 43 that have no magnetic order."}, "notes": ["The moments are spins alone, and a site's is that within a sphere whose radius is about 0.4 of its atom's shortest bond.", "The values with spin–orbit coupling rest on a further run, with no atom moved and the spins started along c. All the others leave it out.", "Nearly all the compounds of At and Cm from which the hull is built are copies of like elements' compounds, so a missing competing phase is likelier than usual.", "Spin–orbit coupling, left out unless a result names it, is strong in At. In our r²SCAN tests it raised four astatides' formation energies by 0.2 eV per At atom, lowered KAtF₄'s by as much, and narrowed the astatides' gaps by up to 0.9 eV.", "The gap in r²SCAN+rVV10 is typically 20 to 30% too narrow, by our tests.", "With spin–orbit coupling a gap in r²SCAN+rVV10 is usually too narrow, so it needn't be nearer the real one than the gap without.", "The nearest spins form triangles, whose three spins can't all be opposed. So a non-collinear order, which this search leaves out, may be lower."], "caution": "Some of these results are doubtful; see the notes after them.", "structure": {"cell": {"a": 4.112, "c": 15.984}, "sites": [["Cm", "2b", 0, 0, 0.25], ["H", "2c", "1/3", "2/3", 0.25], ["At", "4f", "1/3", "2/3", 0.61]], "relaxed_in": "r²SCAN+rVV10", "starting_structure": "a guess, made by putting other elements into another crystal's structure, with its cell estimated from like compounds, by learned potentials and a fit to DFT's volumes"}, "values": {"magnetic_order": "antiferromagnetic", "kind_of_order_is_decided_in_this_method": true, "net_moment_μB_per_formula_unit": 0.0, "site_moments_μB": {"Cm": [6.44, -6.44]}, "with_spin_orbit": {"sizes_of_spin_moments_μB": {"Cm": 6.26}}, "without_it_on_the_same_k_points": {"sizes_of_spin_moments_μB": {"Cm": 6.44}}, "list_of_orders": [{"order": "the ground state's order (spins opposed in 2/3 of the Cm–Cm pairs at 4.11 Å, 1/3 at 7.13 Å and all at 7.99 Å)", "energy_meV_per_magnetic_atom": -3.9}, {"order": "spins opposed in 2/3 of the Cm–Cm pairs at 4.11 Å, 2/3 at 7.13 Å and half at 7.99 Å", "energy_meV_per_magnetic_atom": -3.6}, {"order": "spins opposed in 2/3 of the Cm–Cm pairs at 4.11 Å, 2/3 at 7.13 Å and all at 7.99 Å", "energy_meV_per_magnetic_atom": -3.6}, {"order": "spins opposed in 2/3 of the Cm–Cm pairs at 4.11 Å, 2/3 at 7.13 Å and none at 7.99 Å", "energy_meV_per_magnetic_atom": -3.6}, {"order": "parallel spins", "energy_meV_per_magnetic_atom": 0}]}, "ground_state": {"method": "r²SCAN+rVV10", "program": "dft", "energy_above_hull_meV_per_atom": 0}, "notes_on_the_results": {"notes": ["By their coarse meshes of k-points, the list's energies can be several meV off.", "Spins are opposed in 2/3 of the Cm–Cm pairs at 4.11 Å.", "This is the lowest state found from seven collinear starts. The list's distances and energies, per Cm, are from rougher runs with fewer k-points, on the structure relaxed from parallel spins. With the two compared states relaxed and with the full k-points, this state lies 3.8 meV per Cm below parallel spins. The list leaves out further states, from −0.2 up.", "The ground state's band edges weren't searched for again with spin–orbit coupling, so its gap with that may be too wide."]}}